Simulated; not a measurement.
{"series": "Adsorption of the methylsilanes on amorphous Al₂O₃ with 7.2 F per nm²", "what_changes": "the number of methyl groups", "about": "These values are gathered from the members' own records, and the series may have further members that aren't given here. A pair of members is compared in the methods that have both. The methods disagree on it if two put it in opposite orders, each by more than any stated margin, and it's otherwise too close to tell if one is within that margin. Signs are counted likewise. A percentage is null where the mean size is within the margin. Agreement between methods doesn't show that they're right.", "quantities": [{"quantity": "adsorption energy, in eV", "methods_and_checks": ["Plane-wave PAW DFT, with one adsorbate in a periodic slab's cell. A learned potential proposed the poses, r²SCAN+rVV10 relaxed the best, and the other functionals took its lowest structure, which they relaxed again on metals and left as it was elsewhere, so another form may be lower in them. Each value is for the lowest structure found in which the adsorbate stays whole, counted from the clean slab and the free adsorbate, and is negative for binding. A member that reacted in every start, or in effect in its lowest structure, is missing. Reactions weren't searched for and no barrier was calculated, so a member with no remark on a lower product may be only metastable too. Members can also differ in their cell, as each one's coverage shows, and unlike surfaces in their slab's thickness and in how fully they're ended."], "members": [{"member": "SiH4", "note": "0.9 per nm²; H partly bonded to the surface's Al at 1.98 Å; counted from a metastable form of the clean slab; its class is unchecked against measurements", "r²SCAN+rVV10": -0.45, "rev-vdW-DF2": -0.4, "RPBE-D3": -0.39, "HSE06-D3": -0.52, "ωB97M-V": -0.46}, {"member": "SiHMe3", "note": "0.9 per nm²; H bonded to the surface's Al at 1.82 Å; counted from a metastable form of the clean slab; its class is unchecked against measurements", "r²SCAN+rVV10": -0.91, "rev-vdW-DF2": -0.84, "RPBE-D3": -0.88, "HSE06-D3": -1.0, "ωB97M-V": -0.89}, {"member": "SiMe4", "note": "0.9 per nm²; C partly bonded to the surface's Al at 2.61 Å; counted from a metastable form of the clean slab; its class is unchecked against measurements", "r²SCAN+rVV10": -0.59, "rev-vdW-DF2": -0.51, "RPBE-D3": -0.59, "HSE06-D3": -0.7, "ωB97M-V": -0.62}], "agreement": {"margin": 0.05, "all methods": {"on_each_member's_sign": {"agree": 3, "disagree": 0}, "on_each_pair's_order": {"agree": 3, "disagree": 0}}, "rev-vdW-DF2 against r²SCAN+rVV10": {"on_each_member's_sign": {"agree": 3, "disagree": 0}, "on_each_pair's_order": {"agree": 3, "disagree": 0}, "mean_difference": 0.0667, "mean_absolute_difference_as_percent_of_the_mean_size": 10.3, "mean_absolute_difference_in_changes_between_members_as_percent_of_their_mean_size": 6.5}, "RPBE-D3 against r²SCAN+rVV10": {"on_each_member's_sign": {"agree": 3, "disagree": 0}, "on_each_pair's_order": {"agree": 3, "disagree": 0}, "mean_difference": 0.03, "mean_absolute_difference_as_percent_of_the_mean_size": 4.6, "mean_absolute_difference_in_changes_between_members_as_percent_of_their_mean_size": 13.0}, "HSE06-D3 against r²SCAN+rVV10": {"on_each_member's_sign": {"agree": 3, "disagree": 0}, "on_each_pair's_order": {"agree": 3, "disagree": 0}, "mean_difference": -0.09, "mean_absolute_difference_as_percent_of_the_mean_size": 13.8, "mean_absolute_difference_in_changes_between_members_as_percent_of_their_mean_size": 8.7}, "ωB97M-V against r²SCAN+rVV10": {"on_each_member's_sign": {"agree": 3, "disagree": 0}, "on_each_pair's_order": {"agree": 3, "disagree": 0}, "mean_difference": -0.00667, "mean_absolute_difference_as_percent_of_the_mean_size": 3.1, "mean_absolute_difference_in_changes_between_members_as_percent_of_their_mean_size": 10.9}}}]}